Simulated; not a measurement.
{"series": "Thermal ALD on TaSi₂(10-12) with SiCl4 and then H2", "what_changes": "the metal's precursor", "about": "These values are gathered from the members' own records, and the series may have further members that aren't given here. A pair of members is compared in the methods that have both. The methods disagree on it if two put it in opposite orders, each by more than any stated margin, and it's otherwise too close to tell if one is within that margin. Signs are counted likewise. A percentage is null where the mean size is within the margin. Agreement between methods doesn't show that they're right.", "quantities": [{"quantity": "the lowest temperature at which the precursor by itself goes on depositing its metal, or a carbide, nitride, oxide or phosphide of it, in K", "methods_and_checks": ["Our own mean-field simulations of thermal ALD on one face of the film, every 25 °C from 50 to 650 °C, with rate constants from plane-wave DFT: rev-vdW-DF2's structures and vibrations, and each functional's single points. Doses are 10 Pa of the precursor for 2 s and 100 Pa of each co-reactant for 10 s. optB88-vdW is close kin to rev-vdW-DF2, and RPBE has no dispersion, which can give a molecule a false barrier to landing. The model has only the film's own surface and buries free carbon only where a quantity says so, so it can miss the decomposition that ends a real window. It assumes that by-products never return, so that an uphill cycle can run, that a dose of Si or B limits itself, and that just one layer of a compound film can react in a cycle, and mixes freely. It also assumes that H and a co-reactant's own species don't crowd the precursor's, though in DFT's layers they do. Many windows rest on that, so a note gives rev-vdW-DF2's value with shared crowding where it differs. Each cycle has its own list of steps, whose choice can change a carbon-bearing precursor's growth hundreds of times, and decide whether there is any. A full layer can jam, since a step's products need their whole size in it, which can give a false lack of growth. Growth can be very sensitive to those sizes: making one residue 7% smaller cut one cycle's a hundredfold, and giving fragments that differ only in H their own sizes, in place of one, moved some onsets by over 200 K, in several functionals alike. Growth counts as the film's where it's near its composition, the precursor doesn't go on depositing with its residues, and no one foreign solid stays favoured, with over one atom a nm² of its foreign elements on the face, through all the doses (in unlimited growth, the precursor's) of the last cycle, or of most of the last ones where they swing. One usually is after some dose, so a real film may be impure. Growth doesn't count as self-limited where a longer dose of the precursor, or of a co-reactant with Al or Zn, was found to raise the deposit steeply, to several layers. All four functionals put every checked deposition from a halide, a carbonyl or RuO4 too far uphill, by about half of its enthalpy's mean size, so a lack of growth, or etching, may be false even where they agree. This model missed our pass mark against published processes (70% of each outcome right, and temperatures within 50 K, better than guessing their median and 75% in order). So did an earlier version, whose cases guided its changes. It ran at its own doses, on flat faces, and is fitted to no case, but wasn't built blind to any. Growth counted, self-limited or not, at any temperature that the paper tried, unless one foreign solid stayed favoured. The figures are rev-vdW-DF2's. Its new cases are too few for a pass. Of 6 processes that grew the metal, it grew it in 3, but all of those are just old cases with one more dose. In 6 that grew an oxide or a nitride, it grew no metal, but nothing else either. For 7 precursors, its temperatures of decomposition were a mean 219 K from the published ones (42% of the absolute temperature; +162 K with its sign), or 120 K (23%; +40 K) if their carbon can become graphite, against 85 K for guessing their median. Many of the published ones are only upper bounds, and one is disputed. On the old cases, which are no test of the changes, it grew the metal in 19 of the 24 that did (RPBE in 4, and rev-vdW-DF2 in 2 if every adsorbate crowds every other), and wrongly in 3 of the 11 that didn't. It was off by 78 K (16%; +58 K) in 18 lowest reported temperatures of growth, against 47 K for guessing, and by 267 K (50%; +255 K) in 8 of decomposition, or 126 K (24%; +37 K) with graphite, against 86 K. Temperatures outside 50 to 650 °C count as those ends, and without graphite 9 of the 15 precursors didn't decompose below 650 °C. Most of the processes that grew the metal burn the ligands of Ru, Rh or Ir, and none confirms the model's growth from a chloride, or of a silicide or an aluminide. The model also missed our pass mark on published processes for Co, Cu, Ni, Pt, W and four nitrides, with no silicide or aluminide among them. They were listed beforehand, but the model was then changed after runs on closely related cycles, and a few weren't calculated. In rev-vdW-DF2 it grew the metal in 13 of 15 that did (7 if every adsorbate crowds every other, and 4 in RPBE), though two of those were only a Cu precursor's own decomposition. The count stayed at 13 until more of nitrogen's steps were added, which made it 14, but that came after these results had been seen, so the gain is no test. It grew the metal in just 2 of 12 more that had been set aside as poorer tests. It grew a conducting nitride in 2 of 10 that did, and only from 450 °C. Of 28 that gave an oxide, another nitride or nothing, it wrongly grew the conductor in 11 (4 with that crowding), and nothing in 14. With O₂ or O₃ as the only co-reactant, all 12 processes of Co, Cu, Ni and W really gave oxides, but it gave the metal in 7. It was off by a mean 122 K (23% of the absolute temperature; +89 K with its sign) in 11 lowest reported temperatures of growth, most of all on the nitrides, against 79 K for guessing their median. In 11 temperatures of decomposition, many only bounds and none on Cu or Ni, it was off by 264 K (51%; +264 K), or 135 K (26%; +84 K) with graphite, against 66 K. Those figures count as 650 °C the 2 that didn't grow below that, and the 7 that didn't decompose (1 with graphite)."], "members": [{"member": "Ta((CH3)3CN)(N(CH3)2)3", "note": "No temperature can be given in rev-vdW-DF2 and RPBE. Any metal from the precursor by itself grows at this compound face's rates, though it would soon cover the face, so such growth may be false. The precursor's carbon has no sink in the model's main runs, so any that stays shuts the face, and limits the growth by assumption. A lack of deposition by the precursor alone, or a window's upper end, is therefore no sign that it's stable. In the other limit, if its carbon can also become graphite with no barrier, which may be too easy, the precursor alone still stops up to 650 °C in rev-vdW-DF2. Other residues, or fragments that don't reach bare C, can still shut the face, so that is no sign of stability either. Near or below the simulated amounts of N*, DFT's layers rebuild the face or react, so their saturation is unsure, and a real face may go on reacting.", "r²SCAN+rVV10": 823.0, "optB88-vdW": 923.0}, {"member": "Ta(CH3)3Cl2", "note": "No temperature can be given in rev-vdW-DF2, r²SCAN+rVV10, optB88-vdW and RPBE. The precursor's carbon has no sink in the model's main runs, so any that stays shuts the face, and limits the growth by assumption. A lack of deposition by the precursor alone, or a window's upper end, is therefore no sign that it's stable. In the other limit, if its carbon can also become graphite with no barrier, which may be too easy, the precursor alone first goes on depositing at 300 °C in rev-vdW-DF2. Only bare C atoms and chains become graphite, so any other fragments can jam the face, and delay that by over 100 K. "}, {"member": "Ta(CH3O)5", "note": "No temperature can be given in r²SCAN+rVV10, optB88-vdW and RPBE. With shared crowding, none. Any metal from the precursor by itself grows at this compound face's rates, though it would soon cover the face, so such growth may be false. The precursor's carbon has no sink in the model's main runs, so any that stays shuts the face, and limits the growth by assumption. A lack of deposition by the precursor alone, or a window's upper end, is therefore no sign that it's stable. In the other limit, if its carbon can also become graphite with no barrier, which may be too easy, the precursor alone still stops up to 650 °C in rev-vdW-DF2. Other residues, or fragments that don't reach bare C, can still shut the face, so that is no sign of stability either. Near or below the simulated amounts of O*, DFT's layers rebuild the face or react, so their saturation is unsure, and a real face may go on reacting.", "rev-vdW-DF2": 773.0}, {"member": "Ta(N(CH3)2)5", "note": "No temperature can be given in rev-vdW-DF2, optB88-vdW and RPBE. Any metal from the precursor by itself grows at this compound face's rates, though it would soon cover the face, so such growth may be false. The precursor's carbon has no sink in the model's main runs, so any that stays shuts the face, and limits the growth by assumption. A lack of deposition by the precursor alone, or a window's upper end, is therefore no sign that it's stable. In the other limit, if its carbon can also become graphite with no barrier, which may be too easy, the precursor alone still stops up to 650 °C in rev-vdW-DF2. Other residues, or fragments that don't reach bare C, can still shut the face, so that is no sign of stability either. Near or below the simulated amounts of N*, DFT's layers rebuild the face or react, so their saturation is unsure, and a real face may go on reacting.", "r²SCAN+rVV10": 898.0}, {"member": "TaBr5", "note": "None up to 923 K in rev-vdW-DF2, r²SCAN+rVV10, optB88-vdW and RPBE. "}, {"member": "TaCl5", "note": "None up to 923 K in rev-vdW-DF2, r²SCAN+rVV10, optB88-vdW and RPBE. "}, {"member": "TaCp(CO)4", "note": "No temperature can be given in rev-vdW-DF2, r²SCAN+rVV10, optB88-vdW and RPBE. The precursor's carbon has no sink in the model's main runs, so any that stays shuts the face, and limits the growth by assumption. A lack of deposition by the precursor alone, or a window's upper end, is therefore no sign that it's stable. In the other limit, if its carbon can also become graphite with no barrier, which may be too easy, the precursor alone still stops up to 650 °C in rev-vdW-DF2. Other residues, or fragments that don't reach bare C, can still shut the face, so that is no sign of stability either. Near or below the simulated amounts of Ta(Cp)*, DFT's layers rebuild the face or react, so their saturation is unsure, and a real face may go on reacting."}, {"member": "TaF5", "note": "None up to 923 K in rev-vdW-DF2, r²SCAN+rVV10, optB88-vdW and RPBE. "}, {"member": "TaH3Cp2", "note": "No temperature can be given in rev-vdW-DF2, r²SCAN+rVV10, optB88-vdW and RPBE. The precursor's carbon has no sink in the model's main runs, so any that stays shuts the face, and limits the growth by assumption. A lack of deposition by the precursor alone, or a window's upper end, is therefore no sign that it's stable. In the other limit, if its carbon can also become graphite with no barrier, which may be too easy, the precursor alone still stops up to 650 °C in rev-vdW-DF2. Other residues, or fragments that don't reach bare C, can still shut the face, so that is no sign of stability either. Near or below the simulated amounts of Ta(Cp)*, DFT's layers rebuild the face or react, so their saturation is unsure, and a real face may go on reacting."}, {"member": "TaI5", "note": "None up to 923 K in rev-vdW-DF2, r²SCAN+rVV10 and optB88-vdW. Any metal from the precursor by itself grows at this compound face's rates, though it would soon cover the face, so such growth may be false. TaI4 leaves as fast as its vapour pressure in the model allows at 150 °C in rev-vdW-DF2; 125 °C in r²SCAN+rVV10; 200 °C in optB88-vdW. That rate is an upper bound, and the pressure can be several powers of ten off, so any etching, onset or end of growth there is unsure. In rev-vdW-DF2 TaI5's dose is over 10,000 times its vapour pressure at 50 °C, so it would probably just condense there. The model doesn't let it, so any growth there may be false.", "RPBE": 773.0}]}, {"quantity": "the lowest temperature at which one dose of the precursor by itself leaves a C atom a nm² in broken ligands, in K", "methods_and_checks": ["Our own mean-field simulations of thermal ALD on one face of the film, every 25 °C from 50 to 650 °C, with rate constants from plane-wave DFT: rev-vdW-DF2's structures and vibrations, and each functional's single points. Doses are 10 Pa of the precursor for 2 s and 100 Pa of each co-reactant for 10 s. optB88-vdW is close kin to rev-vdW-DF2, and RPBE has no dispersion, which can give a molecule a false barrier to landing. The model has only the film's own surface and buries free carbon only where a quantity says so, so it can miss the decomposition that ends a real window. It assumes that by-products never return, so that an uphill cycle can run, that a dose of Si or B limits itself, and that just one layer of a compound film can react in a cycle, and mixes freely. It also assumes that H and a co-reactant's own species don't crowd the precursor's, though in DFT's layers they do. Many windows rest on that, so a note gives rev-vdW-DF2's value with shared crowding where it differs. Each cycle has its own list of steps, whose choice can change a carbon-bearing precursor's growth hundreds of times, and decide whether there is any. A full layer can jam, since a step's products need their whole size in it, which can give a false lack of growth. Growth can be very sensitive to those sizes: making one residue 7% smaller cut one cycle's a hundredfold, and giving fragments that differ only in H their own sizes, in place of one, moved some onsets by over 200 K, in several functionals alike. Growth counts as the film's where it's near its composition, the precursor doesn't go on depositing with its residues, and no one foreign solid stays favoured, with over one atom a nm² of its foreign elements on the face, through all the doses (in unlimited growth, the precursor's) of the last cycle, or of most of the last ones where they swing. One usually is after some dose, so a real film may be impure. Growth doesn't count as self-limited where a longer dose of the precursor, or of a co-reactant with Al or Zn, was found to raise the deposit steeply, to several layers. All four functionals put every checked deposition from a halide, a carbonyl or RuO4 too far uphill, by about half of its enthalpy's mean size, so a lack of growth, or etching, may be false even where they agree. This model missed our pass mark against published processes (70% of each outcome right, and temperatures within 50 K, better than guessing their median and 75% in order). So did an earlier version, whose cases guided its changes. It ran at its own doses, on flat faces, and is fitted to no case, but wasn't built blind to any. Growth counted, self-limited or not, at any temperature that the paper tried, unless one foreign solid stayed favoured. The figures are rev-vdW-DF2's. Its new cases are too few for a pass. Of 6 processes that grew the metal, it grew it in 3, but all of those are just old cases with one more dose. In 6 that grew an oxide or a nitride, it grew no metal, but nothing else either. For 7 precursors, its temperatures of decomposition were a mean 219 K from the published ones (42% of the absolute temperature; +162 K with its sign), or 120 K (23%; +40 K) if their carbon can become graphite, against 85 K for guessing their median. Many of the published ones are only upper bounds, and one is disputed. On the old cases, which are no test of the changes, it grew the metal in 19 of the 24 that did (RPBE in 4, and rev-vdW-DF2 in 2 if every adsorbate crowds every other), and wrongly in 3 of the 11 that didn't. It was off by 78 K (16%; +58 K) in 18 lowest reported temperatures of growth, against 47 K for guessing, and by 267 K (50%; +255 K) in 8 of decomposition, or 126 K (24%; +37 K) with graphite, against 86 K. Temperatures outside 50 to 650 °C count as those ends, and without graphite 9 of the 15 precursors didn't decompose below 650 °C. Most of the processes that grew the metal burn the ligands of Ru, Rh or Ir, and none confirms the model's growth from a chloride, or of a silicide or an aluminide. The model also missed our pass mark on published processes for Co, Cu, Ni, Pt, W and four nitrides, with no silicide or aluminide among them. They were listed beforehand, but the model was then changed after runs on closely related cycles, and a few weren't calculated. In rev-vdW-DF2 it grew the metal in 13 of 15 that did (7 if every adsorbate crowds every other, and 4 in RPBE), though two of those were only a Cu precursor's own decomposition. The count stayed at 13 until more of nitrogen's steps were added, which made it 14, but that came after these results had been seen, so the gain is no test. It grew the metal in just 2 of 12 more that had been set aside as poorer tests. It grew a conducting nitride in 2 of 10 that did, and only from 450 °C. Of 28 that gave an oxide, another nitride or nothing, it wrongly grew the conductor in 11 (4 with that crowding), and nothing in 14. With O₂ or O₃ as the only co-reactant, all 12 processes of Co, Cu, Ni and W really gave oxides, but it gave the metal in 7. It was off by a mean 122 K (23% of the absolute temperature; +89 K with its sign) in 11 lowest reported temperatures of growth, most of all on the nitrides, against 79 K for guessing their median. In 11 temperatures of decomposition, many only bounds and none on Cu or Ni, it was off by 264 K (51%; +264 K), or 135 K (26%; +84 K) with graphite, against 66 K. Those figures count as 650 °C the 2 that didn't grow below that, and the 7 that didn't decompose (1 with graphite)."], "members": [{"member": "Ta((CH3)3CN)(N(CH3)2)3", "note": "None up to 923 K in RPBE. Perhaps lower in rev-vdW-DF2, r²SCAN+rVV10 and optB88-vdW. With shared crowding, 373 K. Any metal from the precursor by itself grows at this compound face's rates, though it would soon cover the face, so such growth may be false. The precursor's carbon has no sink in the model's main runs, so any that stays shuts the face, and limits the growth by assumption. A lack of deposition by the precursor alone, or a window's upper end, is therefore no sign that it's stable. In the other limit, if its carbon can also become graphite with no barrier, which may be too easy, the precursor alone still stops up to 650 °C in rev-vdW-DF2. Other residues, or fragments that don't reach bare C, can still shut the face, so that is no sign of stability either. Near or below the simulated amounts of N*, DFT's layers rebuild the face or react, so their saturation is unsure, and a real face may go on reacting.", "rev-vdW-DF2": 323.0, "r²SCAN+rVV10": 323.0, "optB88-vdW": 323.0}, {"member": "Ta(CH3)3Cl2", "note": "None up to 923 K in RPBE. Perhaps lower in rev-vdW-DF2, r²SCAN+rVV10 and optB88-vdW. The precursor's carbon has no sink in the model's main runs, so any that stays shuts the face, and limits the growth by assumption. A lack of deposition by the precursor alone, or a window's upper end, is therefore no sign that it's stable. In the other limit, if its carbon can also become graphite with no barrier, which may be too easy, the precursor alone first goes on depositing at 300 °C in rev-vdW-DF2. Only bare C atoms and chains become graphite, so any other fragments can jam the face, and delay that by over 100 K. ", "rev-vdW-DF2": 323.0, "r²SCAN+rVV10": 323.0, "optB88-vdW": 323.0}, {"member": "Ta(CH3O)5", "note": "None up to 923 K in RPBE. Perhaps lower in rev-vdW-DF2 and optB88-vdW. With shared crowding, 423 K. Any metal from the precursor by itself grows at this compound face's rates, though it would soon cover the face, so such growth may be false. The precursor's carbon has no sink in the model's main runs, so any that stays shuts the face, and limits the growth by assumption. A lack of deposition by the precursor alone, or a window's upper end, is therefore no sign that it's stable. In the other limit, if its carbon can also become graphite with no barrier, which may be too easy, the precursor alone still stops up to 650 °C in rev-vdW-DF2. Other residues, or fragments that don't reach bare C, can still shut the face, so that is no sign of stability either. Near or below the simulated amounts of O*, DFT's layers rebuild the face or react, so their saturation is unsure, and a real face may go on reacting.", "rev-vdW-DF2": 323.0, "r²SCAN+rVV10": 348.0, "optB88-vdW": 323.0}, {"member": "Ta(N(CH3)2)5", "note": "None up to 923 K in RPBE. Perhaps lower in rev-vdW-DF2 and r²SCAN+rVV10. Any metal from the precursor by itself grows at this compound face's rates, though it would soon cover the face, so such growth may be false. The precursor's carbon has no sink in the model's main runs, so any that stays shuts the face, and limits the growth by assumption. A lack of deposition by the precursor alone, or a window's upper end, is therefore no sign that it's stable. In the other limit, if its carbon can also become graphite with no barrier, which may be too easy, the precursor alone still stops up to 650 °C in rev-vdW-DF2. Other residues, or fragments that don't reach bare C, can still shut the face, so that is no sign of stability either. Near or below the simulated amounts of N*, DFT's layers rebuild the face or react, so their saturation is unsure, and a real face may go on reacting.", "rev-vdW-DF2": 323.0, "r²SCAN+rVV10": 323.0, "optB88-vdW": 348.0}, {"member": "TaCp(CO)4", "note": "None up to 923 K in RPBE. The precursor's carbon has no sink in the model's main runs, so any that stays shuts the face, and limits the growth by assumption. A lack of deposition by the precursor alone, or a window's upper end, is therefore no sign that it's stable. In the other limit, if its carbon can also become graphite with no barrier, which may be too easy, the precursor alone still stops up to 650 °C in rev-vdW-DF2. Other residues, or fragments that don't reach bare C, can still shut the face, so that is no sign of stability either. Near or below the simulated amounts of Ta(Cp)*, DFT's layers rebuild the face or react, so their saturation is unsure, and a real face may go on reacting.", "rev-vdW-DF2": 548.0, "r²SCAN+rVV10": 598.0, "optB88-vdW": 598.0}, {"member": "TaH3Cp2", "note": "None up to 923 K in RPBE. Perhaps lower in rev-vdW-DF2 and r²SCAN+rVV10. With shared crowding, 348 K. The precursor's carbon has no sink in the model's main runs, so any that stays shuts the face, and limits the growth by assumption. A lack of deposition by the precursor alone, or a window's upper end, is therefore no sign that it's stable. In the other limit, if its carbon can also become graphite with no barrier, which may be too easy, the precursor alone still stops up to 650 °C in rev-vdW-DF2. Other residues, or fragments that don't reach bare C, can still shut the face, so that is no sign of stability either. Near or below the simulated amounts of Ta(Cp)*, DFT's layers rebuild the face or react, so their saturation is unsure, and a real face may go on reacting.", "rev-vdW-DF2": 323.0, "r²SCAN+rVV10": 323.0, "optB88-vdW": 348.0}], "agreement": {"margin": 25.0, "all methods": {"on_each_member's_sign": {"agree": 6, "disagree": 0}, "on_each_pair's_order": {"agree": 5, "disagree": 0, "too_close_to_tell": 10}}, "r²SCAN+rVV10 against rev-vdW-DF2": {"on_each_member's_sign": {"agree": 6, "disagree": 0}, "on_each_pair's_order": {"agree": 5, "disagree": 0, "too_close_to_tell": 10}, "mean_difference": 12.5, "mean_absolute_difference_as_percent_of_the_mean_size": 3.5, "mean_absolute_difference_in_changes_between_members_as_percent_of_their_mean_size": 28.9}, "optB88-vdW against rev-vdW-DF2": {"on_each_member's_sign": {"agree": 6, "disagree": 0}, "on_each_pair's_order": {"agree": 5, "disagree": 0, "too_close_to_tell": 10}, "mean_difference": 16.7, "mean_absolute_difference_as_percent_of_the_mean_size": 4.6, "mean_absolute_difference_in_changes_between_members_as_percent_of_their_mean_size": 31.1}}}, {"quantity": "the lowest temperature at which the precursor by itself goes on depositing if its carbon can also become graphite with no barrier, in K", "methods_and_checks": ["Our own mean-field simulations of thermal ALD on one face of the film, every 25 °C from 50 to 650 °C, with rate constants from plane-wave DFT: rev-vdW-DF2's structures and vibrations, and each functional's single points. Doses are 10 Pa of the precursor for 2 s and 100 Pa of each co-reactant for 10 s. optB88-vdW is close kin to rev-vdW-DF2, and RPBE has no dispersion, which can give a molecule a false barrier to landing. The model has only the film's own surface and buries free carbon only where a quantity says so, so it can miss the decomposition that ends a real window. It assumes that by-products never return, so that an uphill cycle can run, that a dose of Si or B limits itself, and that just one layer of a compound film can react in a cycle, and mixes freely. It also assumes that H and a co-reactant's own species don't crowd the precursor's, though in DFT's layers they do. Many windows rest on that, so a note gives rev-vdW-DF2's value with shared crowding where it differs. Each cycle has its own list of steps, whose choice can change a carbon-bearing precursor's growth hundreds of times, and decide whether there is any. A full layer can jam, since a step's products need their whole size in it, which can give a false lack of growth. Growth can be very sensitive to those sizes: making one residue 7% smaller cut one cycle's a hundredfold, and giving fragments that differ only in H their own sizes, in place of one, moved some onsets by over 200 K, in several functionals alike. Growth counts as the film's where it's near its composition, the precursor doesn't go on depositing with its residues, and no one foreign solid stays favoured, with over one atom a nm² of its foreign elements on the face, through all the doses (in unlimited growth, the precursor's) of the last cycle, or of most of the last ones where they swing. One usually is after some dose, so a real film may be impure. Growth doesn't count as self-limited where a longer dose of the precursor, or of a co-reactant with Al or Zn, was found to raise the deposit steeply, to several layers. All four functionals put every checked deposition from a halide, a carbonyl or RuO4 too far uphill, by about half of its enthalpy's mean size, so a lack of growth, or etching, may be false even where they agree. This model missed our pass mark against published processes (70% of each outcome right, and temperatures within 50 K, better than guessing their median and 75% in order). So did an earlier version, whose cases guided its changes. It ran at its own doses, on flat faces, and is fitted to no case, but wasn't built blind to any. Growth counted, self-limited or not, at any temperature that the paper tried, unless one foreign solid stayed favoured. The figures are rev-vdW-DF2's. Its new cases are too few for a pass. Of 6 processes that grew the metal, it grew it in 3, but all of those are just old cases with one more dose. In 6 that grew an oxide or a nitride, it grew no metal, but nothing else either. For 7 precursors, its temperatures of decomposition were a mean 219 K from the published ones (42% of the absolute temperature; +162 K with its sign), or 120 K (23%; +40 K) if their carbon can become graphite, against 85 K for guessing their median. Many of the published ones are only upper bounds, and one is disputed. On the old cases, which are no test of the changes, it grew the metal in 19 of the 24 that did (RPBE in 4, and rev-vdW-DF2 in 2 if every adsorbate crowds every other), and wrongly in 3 of the 11 that didn't. It was off by 78 K (16%; +58 K) in 18 lowest reported temperatures of growth, against 47 K for guessing, and by 267 K (50%; +255 K) in 8 of decomposition, or 126 K (24%; +37 K) with graphite, against 86 K. Temperatures outside 50 to 650 °C count as those ends, and without graphite 9 of the 15 precursors didn't decompose below 650 °C. Most of the processes that grew the metal burn the ligands of Ru, Rh or Ir, and none confirms the model's growth from a chloride, or of a silicide or an aluminide. The model also missed our pass mark on published processes for Co, Cu, Ni, Pt, W and four nitrides, with no silicide or aluminide among them. They were listed beforehand, but the model was then changed after runs on closely related cycles, and a few weren't calculated. In rev-vdW-DF2 it grew the metal in 13 of 15 that did (7 if every adsorbate crowds every other, and 4 in RPBE), though two of those were only a Cu precursor's own decomposition. The count stayed at 13 until more of nitrogen's steps were added, which made it 14, but that came after these results had been seen, so the gain is no test. It grew the metal in just 2 of 12 more that had been set aside as poorer tests. It grew a conducting nitride in 2 of 10 that did, and only from 450 °C. Of 28 that gave an oxide, another nitride or nothing, it wrongly grew the conductor in 11 (4 with that crowding), and nothing in 14. With O₂ or O₃ as the only co-reactant, all 12 processes of Co, Cu, Ni and W really gave oxides, but it gave the metal in 7. It was off by a mean 122 K (23% of the absolute temperature; +89 K with its sign) in 11 lowest reported temperatures of growth, most of all on the nitrides, against 79 K for guessing their median. In 11 temperatures of decomposition, many only bounds and none on Cu or Ni, it was off by 264 K (51%; +264 K), or 135 K (26%; +84 K) with graphite, against 66 K. Those figures count as 650 °C the 2 that didn't grow below that, and the 7 that didn't decompose (1 with graphite)."], "members": [{"member": "Ta((CH3)3CN)(N(CH3)2)3", "note": "No temperature can be given in rev-vdW-DF2 and RPBE. Any metal from the precursor by itself grows at this compound face's rates, though it would soon cover the face, so such growth may be false. The precursor's carbon has no sink in the model's main runs, so any that stays shuts the face, and limits the growth by assumption. A lack of deposition by the precursor alone, or a window's upper end, is therefore no sign that it's stable. In the other limit, if its carbon can also become graphite with no barrier, which may be too easy, the precursor alone still stops up to 650 °C in rev-vdW-DF2. Other residues, or fragments that don't reach bare C, can still shut the face, so that is no sign of stability either. Near or below the simulated amounts of N*, DFT's layers rebuild the face or react, so their saturation is unsure, and a real face may go on reacting.", "r²SCAN+rVV10": 648.0, "optB88-vdW": 573.0}, {"member": "Ta(CH3)3Cl2", "note": "No temperature can be given in RPBE. The precursor's carbon has no sink in the model's main runs, so any that stays shuts the face, and limits the growth by assumption. A lack of deposition by the precursor alone, or a window's upper end, is therefore no sign that it's stable. In the other limit, if its carbon can also become graphite with no barrier, which may be too easy, the precursor alone first goes on depositing at 300 °C in rev-vdW-DF2. Only bare C atoms and chains become graphite, so any other fragments can jam the face, and delay that by over 100 K. ", "rev-vdW-DF2": 573.0, "r²SCAN+rVV10": 823.0, "optB88-vdW": 598.0}, {"member": "Ta(CH3O)5", "note": "No temperature can be given in rev-vdW-DF2, r²SCAN+rVV10, optB88-vdW and RPBE. Any metal from the precursor by itself grows at this compound face's rates, though it would soon cover the face, so such growth may be false. The precursor's carbon has no sink in the model's main runs, so any that stays shuts the face, and limits the growth by assumption. A lack of deposition by the precursor alone, or a window's upper end, is therefore no sign that it's stable. In the other limit, if its carbon can also become graphite with no barrier, which may be too easy, the precursor alone still stops up to 650 °C in rev-vdW-DF2. Other residues, or fragments that don't reach bare C, can still shut the face, so that is no sign of stability either. Near or below the simulated amounts of O*, DFT's layers rebuild the face or react, so their saturation is unsure, and a real face may go on reacting."}, {"member": "Ta(N(CH3)2)5", "note": "No temperature can be given in rev-vdW-DF2, optB88-vdW and RPBE. Any metal from the precursor by itself grows at this compound face's rates, though it would soon cover the face, so such growth may be false. The precursor's carbon has no sink in the model's main runs, so any that stays shuts the face, and limits the growth by assumption. A lack of deposition by the precursor alone, or a window's upper end, is therefore no sign that it's stable. In the other limit, if its carbon can also become graphite with no barrier, which may be too easy, the precursor alone still stops up to 650 °C in rev-vdW-DF2. Other residues, or fragments that don't reach bare C, can still shut the face, so that is no sign of stability either. Near or below the simulated amounts of N*, DFT's layers rebuild the face or react, so their saturation is unsure, and a real face may go on reacting.", "r²SCAN+rVV10": 898.0}, {"member": "TaCp(CO)4", "note": "No temperature can be given in rev-vdW-DF2, r²SCAN+rVV10, optB88-vdW and RPBE. The precursor's carbon has no sink in the model's main runs, so any that stays shuts the face, and limits the growth by assumption. A lack of deposition by the precursor alone, or a window's upper end, is therefore no sign that it's stable. In the other limit, if its carbon can also become graphite with no barrier, which may be too easy, the precursor alone still stops up to 650 °C in rev-vdW-DF2. Other residues, or fragments that don't reach bare C, can still shut the face, so that is no sign of stability either. Near or below the simulated amounts of Ta(Cp)*, DFT's layers rebuild the face or react, so their saturation is unsure, and a real face may go on reacting."}, {"member": "TaH3Cp2", "note": "No temperature can be given in rev-vdW-DF2, r²SCAN+rVV10, optB88-vdW and RPBE. The precursor's carbon has no sink in the model's main runs, so any that stays shuts the face, and limits the growth by assumption. A lack of deposition by the precursor alone, or a window's upper end, is therefore no sign that it's stable. In the other limit, if its carbon can also become graphite with no barrier, which may be too easy, the precursor alone still stops up to 650 °C in rev-vdW-DF2. Other residues, or fragments that don't reach bare C, can still shut the face, so that is no sign of stability either. Near or below the simulated amounts of Ta(Cp)*, DFT's layers rebuild the face or react, so their saturation is unsure, and a real face may go on reacting."}], "agreement": {"margin": 25.0, "all methods": {"on_each_member's_sign": {"agree": 2, "disagree": 0}, "on_each_pair's_order": {"agree": 0, "disagree": 0, "too_close_to_tell": 1}}, "optB88-vdW against r²SCAN+rVV10": {"on_each_member's_sign": {"agree": 2, "disagree": 0}, "on_each_pair's_order": {"agree": 0, "disagree": 0, "too_close_to_tell": 1}, "mean_difference": -150.0, "mean_absolute_difference_as_percent_of_the_mean_size": 20.4, "mean_absolute_difference_in_changes_between_members_as_percent_of_their_mean_size": 85.7}}}, {"quantity": "the width of the film's window of self-limited growth up to 400 °C, in K (25 for each temperature in it)", "methods_and_checks": ["Our own mean-field simulations of thermal ALD on one face of the film, every 25 °C from 50 to 650 °C, with rate constants from plane-wave DFT: rev-vdW-DF2's structures and vibrations, and each functional's single points. Doses are 10 Pa of the precursor for 2 s and 100 Pa of each co-reactant for 10 s. optB88-vdW is close kin to rev-vdW-DF2, and RPBE has no dispersion, which can give a molecule a false barrier to landing. The model has only the film's own surface and buries free carbon only where a quantity says so, so it can miss the decomposition that ends a real window. It assumes that by-products never return, so that an uphill cycle can run, that a dose of Si or B limits itself, and that just one layer of a compound film can react in a cycle, and mixes freely. It also assumes that H and a co-reactant's own species don't crowd the precursor's, though in DFT's layers they do. Many windows rest on that, so a note gives rev-vdW-DF2's value with shared crowding where it differs. Each cycle has its own list of steps, whose choice can change a carbon-bearing precursor's growth hundreds of times, and decide whether there is any. A full layer can jam, since a step's products need their whole size in it, which can give a false lack of growth. Growth can be very sensitive to those sizes: making one residue 7% smaller cut one cycle's a hundredfold, and giving fragments that differ only in H their own sizes, in place of one, moved some onsets by over 200 K, in several functionals alike. Growth counts as the film's where it's near its composition, the precursor doesn't go on depositing with its residues, and no one foreign solid stays favoured, with over one atom a nm² of its foreign elements on the face, through all the doses (in unlimited growth, the precursor's) of the last cycle, or of most of the last ones where they swing. One usually is after some dose, so a real film may be impure. Growth doesn't count as self-limited where a longer dose of the precursor, or of a co-reactant with Al or Zn, was found to raise the deposit steeply, to several layers. All four functionals put every checked deposition from a halide, a carbonyl or RuO4 too far uphill, by about half of its enthalpy's mean size, so a lack of growth, or etching, may be false even where they agree. This model missed our pass mark against published processes (70% of each outcome right, and temperatures within 50 K, better than guessing their median and 75% in order). So did an earlier version, whose cases guided its changes. It ran at its own doses, on flat faces, and is fitted to no case, but wasn't built blind to any. Growth counted, self-limited or not, at any temperature that the paper tried, unless one foreign solid stayed favoured. The figures are rev-vdW-DF2's. Its new cases are too few for a pass. Of 6 processes that grew the metal, it grew it in 3, but all of those are just old cases with one more dose. In 6 that grew an oxide or a nitride, it grew no metal, but nothing else either. For 7 precursors, its temperatures of decomposition were a mean 219 K from the published ones (42% of the absolute temperature; +162 K with its sign), or 120 K (23%; +40 K) if their carbon can become graphite, against 85 K for guessing their median. Many of the published ones are only upper bounds, and one is disputed. On the old cases, which are no test of the changes, it grew the metal in 19 of the 24 that did (RPBE in 4, and rev-vdW-DF2 in 2 if every adsorbate crowds every other), and wrongly in 3 of the 11 that didn't. It was off by 78 K (16%; +58 K) in 18 lowest reported temperatures of growth, against 47 K for guessing, and by 267 K (50%; +255 K) in 8 of decomposition, or 126 K (24%; +37 K) with graphite, against 86 K. Temperatures outside 50 to 650 °C count as those ends, and without graphite 9 of the 15 precursors didn't decompose below 650 °C. Most of the processes that grew the metal burn the ligands of Ru, Rh or Ir, and none confirms the model's growth from a chloride, or of a silicide or an aluminide. The model also missed our pass mark on published processes for Co, Cu, Ni, Pt, W and four nitrides, with no silicide or aluminide among them. They were listed beforehand, but the model was then changed after runs on closely related cycles, and a few weren't calculated. In rev-vdW-DF2 it grew the metal in 13 of 15 that did (7 if every adsorbate crowds every other, and 4 in RPBE), though two of those were only a Cu precursor's own decomposition. The count stayed at 13 until more of nitrogen's steps were added, which made it 14, but that came after these results had been seen, so the gain is no test. It grew the metal in just 2 of 12 more that had been set aside as poorer tests. It grew a conducting nitride in 2 of 10 that did, and only from 450 °C. Of 28 that gave an oxide, another nitride or nothing, it wrongly grew the conductor in 11 (4 with that crowding), and nothing in 14. With O₂ or O₃ as the only co-reactant, all 12 processes of Co, Cu, Ni and W really gave oxides, but it gave the metal in 7. It was off by a mean 122 K (23% of the absolute temperature; +89 K with its sign) in 11 lowest reported temperatures of growth, most of all on the nitrides, against 79 K for guessing their median. In 11 temperatures of decomposition, many only bounds and none on Cu or Ni, it was off by 264 K (51%; +264 K), or 135 K (26%; +84 K) with graphite, against 66 K. Those figures count as 650 °C the 2 that didn't grow below that, and the 7 that didn't decompose (1 with graphite)."], "members": [{"member": "Ta((CH3)3CN)(N(CH3)2)3", "note": "Any metal from the precursor by itself grows at this compound face's rates, though it would soon cover the face, so such growth may be false. The precursor's carbon has no sink in the model's main runs, so any that stays shuts the face, and limits the growth by assumption. A lack of deposition by the precursor alone, or a window's upper end, is therefore no sign that it's stable. In the other limit, if its carbon can also become graphite with no barrier, which may be too easy, the precursor alone still stops up to 650 °C in rev-vdW-DF2. Other residues, or fragments that don't reach bare C, can still shut the face, so that is no sign of stability either. Near or below the simulated amounts of N*, DFT's layers rebuild the face or react, so their saturation is unsure, and a real face may go on reacting.", "rev-vdW-DF2": 0.0, "r²SCAN+rVV10": 0.0, "optB88-vdW": 0.0, "RPBE": 0.0}, {"member": "Ta(CH3)3Cl2", "note": "The precursor's carbon has no sink in the model's main runs, so any that stays shuts the face, and limits the growth by assumption. A lack of deposition by the precursor alone, or a window's upper end, is therefore no sign that it's stable. In the other limit, if its carbon can also become graphite with no barrier, which may be too easy, the precursor alone first goes on depositing at 300 °C in rev-vdW-DF2. Only bare C atoms and chains become graphite, so any other fragments can jam the face, and delay that by over 100 K. Up to 400 °C the film is etched as TaCl5 in only some functionals (400 °C in rev-vdW-DF2; 375 to 400 °C in optB88-vdW), so that may be their error.", "rev-vdW-DF2": 0.0, "r²SCAN+rVV10": 0.0, "optB88-vdW": 0.0, "RPBE": 0.0}, {"member": "Ta(CH3O)5", "note": "Any metal from the precursor by itself grows at this compound face's rates, though it would soon cover the face, so such growth may be false. The precursor's carbon has no sink in the model's main runs, so any that stays shuts the face, and limits the growth by assumption. A lack of deposition by the precursor alone, or a window's upper end, is therefore no sign that it's stable. In the other limit, if its carbon can also become graphite with no barrier, which may be too easy, the precursor alone still stops up to 650 °C in rev-vdW-DF2. Other residues, or fragments that don't reach bare C, can still shut the face, so that is no sign of stability either. Near or below the simulated amounts of O*, DFT's layers rebuild the face or react, so their saturation is unsure, and a real face may go on reacting.", "rev-vdW-DF2": 0.0, "r²SCAN+rVV10": 0.0, "optB88-vdW": 0.0, "RPBE": 0.0}, {"member": "Ta(N(CH3)2)5", "note": "Any metal from the precursor by itself grows at this compound face's rates, though it would soon cover the face, so such growth may be false. The precursor's carbon has no sink in the model's main runs, so any that stays shuts the face, and limits the growth by assumption. A lack of deposition by the precursor alone, or a window's upper end, is therefore no sign that it's stable. In the other limit, if its carbon can also become graphite with no barrier, which may be too easy, the precursor alone still stops up to 650 °C in rev-vdW-DF2. Other residues, or fragments that don't reach bare C, can still shut the face, so that is no sign of stability either. Near or below the simulated amounts of N*, DFT's layers rebuild the face or react, so their saturation is unsure, and a real face may go on reacting.", "rev-vdW-DF2": 0.0, "r²SCAN+rVV10": 0.0, "optB88-vdW": 0.0, "RPBE": 0.0}, {"member": "TaBr5", "rev-vdW-DF2": 0.0, "r²SCAN+rVV10": 0.0, "optB88-vdW": 0.0, "RPBE": 0.0}, {"member": "TaCl5", "rev-vdW-DF2": 0.0, "r²SCAN+rVV10": 0.0, "optB88-vdW": 0.0, "RPBE": 0.0}, {"member": "TaCp(CO)4", "note": "The precursor's carbon has no sink in the model's main runs, so any that stays shuts the face, and limits the growth by assumption. A lack of deposition by the precursor alone, or a window's upper end, is therefore no sign that it's stable. In the other limit, if its carbon can also become graphite with no barrier, which may be too easy, the precursor alone still stops up to 650 °C in rev-vdW-DF2. Other residues, or fragments that don't reach bare C, can still shut the face, so that is no sign of stability either. Near or below the simulated amounts of Ta(Cp)*, DFT's layers rebuild the face or react, so their saturation is unsure, and a real face may go on reacting.", "rev-vdW-DF2": 0.0, "r²SCAN+rVV10": 0.0, "optB88-vdW": 0.0, "RPBE": 0.0}, {"member": "TaF5", "rev-vdW-DF2": 0.0, "r²SCAN+rVV10": 0.0, "optB88-vdW": 0.0, "RPBE": 0.0}, {"member": "TaH3Cp2", "note": "The precursor's carbon has no sink in the model's main runs, so any that stays shuts the face, and limits the growth by assumption. A lack of deposition by the precursor alone, or a window's upper end, is therefore no sign that it's stable. In the other limit, if its carbon can also become graphite with no barrier, which may be too easy, the precursor alone still stops up to 650 °C in rev-vdW-DF2. Other residues, or fragments that don't reach bare C, can still shut the face, so that is no sign of stability either. Near or below the simulated amounts of Ta(Cp)*, DFT's layers rebuild the face or react, so their saturation is unsure, and a real face may go on reacting.", "rev-vdW-DF2": 0.0, "r²SCAN+rVV10": 0.0, "optB88-vdW": 0.0, "RPBE": 0.0}, {"member": "TaI5", "note": "Any metal from the precursor by itself grows at this compound face's rates, though it would soon cover the face, so such growth may be false. TaI4 leaves as fast as its vapour pressure in the model allows at 150 °C in rev-vdW-DF2; 125 to 150 °C in r²SCAN+rVV10; 200 °C in optB88-vdW. That rate is an upper bound, and the pressure can be several powers of ten off, so any etching, onset or end of growth there is unsure. In rev-vdW-DF2 TaI5's dose is over 10,000 times its vapour pressure at 50 °C, so it would probably just condense there. The model doesn't let it, so any growth there may be false. In rev-vdW-DF2 at 350 to 400 °C a dose converts or removes nearly all of the main solid in the one layer within reach, so with a deeper reach it might go on.", "rev-vdW-DF2": 0.0, "r²SCAN+rVV10": 0.0, "optB88-vdW": 0.0, "RPBE": 0.0}], "agreement": {"margin": 25.0, "all methods but RPBE": {"on_each_member's_sign": {"agree": 0, "disagree": 0, "too_close_to_tell": 10}, "on_each_pair's_order": {"agree": 0, "disagree": 0, "too_close_to_tell": 45}}, "all methods": {"on_each_member's_sign": {"agree": 0, "disagree": 0, "too_close_to_tell": 10}, "on_each_pair's_order": {"agree": 0, "disagree": 0, "too_close_to_tell": 45}}, "r²SCAN+rVV10 against rev-vdW-DF2": {"on_each_member's_sign": {"agree": 0, "disagree": 0, "too_close_to_tell": 10}, "on_each_pair's_order": {"agree": 0, "disagree": 0, "too_close_to_tell": 45}, "mean_difference": 0.0, "mean_absolute_difference_as_percent_of_the_mean_size": null, "mean_absolute_difference_in_changes_between_members_as_percent_of_their_mean_size": null}, "optB88-vdW against rev-vdW-DF2": {"on_each_member's_sign": {"agree": 0, "disagree": 0, "too_close_to_tell": 10}, "on_each_pair's_order": {"agree": 0, "disagree": 0, "too_close_to_tell": 45}, "mean_difference": 0.0, "mean_absolute_difference_as_percent_of_the_mean_size": null, "mean_absolute_difference_in_changes_between_members_as_percent_of_their_mean_size": null}, "RPBE against rev-vdW-DF2": {"on_each_member's_sign": {"agree": 0, "disagree": 0, "too_close_to_tell": 10}, "on_each_pair's_order": {"agree": 0, "disagree": 0, "too_close_to_tell": 45}, "mean_difference": 0.0, "mean_absolute_difference_as_percent_of_the_mean_size": null, "mean_absolute_difference_in_changes_between_members_as_percent_of_their_mean_size": null}}}]}